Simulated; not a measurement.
{"reaction": "HfF4 + Ga(CH3)3 → Hf(CH3)F3 + Ga(CH3)2F", "what": "Exchange of ligands in the gas: F on Hf changes places with CH3 on the Ga of Ga(CH3)3.", "about": "One reaction of two uncharged molecules in the gas. The first is a precursor for atomic layer or chemical vapour deposition, a fragment of one or the product of its earlier exchanges, and the other a co-reactant, etchant, by-product or radical that it may meet. Such reactions run where doses overlap, and are only analogues of those on a surface. The reaction was listed by rule, so the same pair may react faster in another way, and its molecules may never have been made. Each is taken as a monomer, though some, such as BH3 and many of Al's, dimerise. Formulas show which atoms are joined, and no multiple bonds.", "method": {"program": "PySCF 2.15.1, in Gaussian basis sets with density fitting. Elements beyond Kr have scalar-relativistic core potentials, and lighter ones no relativity.", "search": "The learned potential OrbMol-v2 searched each molecule's shapes, conformers and spins. It sought the path from random guesses with the bonds half made, and by drawing the free molecules together, and followed each saddle down on both sides. Isomers of one complex are taken to interconvert freely.", "structures": "The lowest few forms of each molecule and the lowest path's saddles were relaxed in ωB97X-D3(BJ), in def2-TZVP with def2-SVP on C and H. So were that path's intermediates, and the reactants' complex and the deepest one where the potential binds them by over 34 kJ/mol, in one whole spin. That functional also gave the harmonic vibrations (by finite differences), the dipoles, the Mayer bond orders and the Hirshfeld charges, whose free atoms are spherical, spin-restricted Hartree–Fock ones.", "energies": "Single points on those structures in def2-TZVPD, with no counterpoise correction. ωB97M-V is the main method, and each molecule has the spin that is lowest in it. Open shells are unrestricted, and so is a singlet saddle, pair's complex or molecule with a partly filled d shell, where ωB97X-D3(BJ) finds that lower. Those states were tested for stability only in that functional, from which the others start. The d⁰ molecules of Cr, Ru and Os were tested too, unless a doubt says otherwise, but are taken as open shells only where all four functionals prefer that by 8 kJ/mol or more, since exact exchange favours it. Other singlet molecules are restricted and untested. r²SCAN has no exact exchange, and usually puts barriers too low. Spin–orbit coupling is left out, but for the levels of free O, OH and halogen atoms, which are from separate first-order PBE0 runs in our DFT code.", "CCSD(T)": "On restricted Hartree–Fock orbitals with a frozen core, in def2-TZVPP, plus MP2's change on going to def2-QZVPP. It isn't extrapolated to a complete basis. Transition metals' outer s and p shells, and the d shells of Ga to Br and In to I, are correlated in these valence bases with no counterpoise correction, which overbinds their saddles and complexes (by up to 26 kJ/mol, or 39%, in a few tests in MP2).", "thermal_terms": "Ideal gases at 1 bar, of rigid rotors with unscaled harmonic vibrations, each in one conformer. The entropy of modes under about 100 cm⁻¹ is damped by Grimme's formula. All the methods share these terms.", "rates": "Transition-state theory from the free reactants over each saddle, with Eckart's tunnelling. That is in series with their meeting, as hard spheres 5 Å across, and with the products' parting, by detailed balance with such a meeting (or for a single product, with its falling apart at kT/h). They're forward rates, in the limit of high pressure, with any complex in a steady state. An error of 10 kJ/mol changes one eightfold at 300 °C. The shared entropies' error can be tenfold too, and isn't in the spread."}, "known_errors": ["Against measurements on small molecules, ωB97M-V missed three of our five marks. Its reaction enthalpies are off by 7 kJ/mol on average (8%) in 27 cases with no transition metal, which passed, and by 20 (24%) in 14 with one, which missed. Its 16 rates of abstraction are off threefold on average, which passed. Its 12 other rates are off twentyfold, and their changes between like cases by 106%, which missed. The worst are its only two of transition metals: Ti(NMe2)4 with NH3 is ten million times too slow, for no known reason, and Fe(CO)4 with H2, which changes spin, 20,000 times too fast. Its 20 activation energies are off by 7 kJ/mol (42%), which missed. In that order CCSD(T), which lacks that Ti case, is off by 6%, 16%, elevenfold, eightfold and 21%. Four more cases have no calculated rate. Nearly all the rates are of silanes and germanes, and none is of Mo, W, Ru, Rh or Ir, nor of an exchange between centres, a silylation, an addition to an oxo or a transfer of O.", "In 47 random cases with a rate, most of them small, a separate search from other random starts gave one over ten times higher in 1 (2%), by 300,000 times, and over ten times lower in 2.", "DFT refines only the potential's lowest saddle for a stage, unless that fails. "], "molecules": {"HfF4": {"spin": "singlet", "reacting_bonds": ["Hf–F 1.90 Å, order 0.98"], "charges_e": ["Hf +1.07"], "dipole_D": 0.01, "symmetry_number": 12}, "Ga(CH3)3": {"spin": "singlet", "reacting_bonds": ["Ga–C 1.97 Å, order 1.03"], "charges_e": ["Ga +0.52"], "dipole_D": 0.0, "symmetry_number": 6}, "Hf(CH3)F3": {"spin": "singlet", "reacting_bonds": ["Hf–C 2.20 Å, order 1.03"], "charges_e": ["Hf +0.97"], "dipole_D": 1.08, "symmetry_number": 3}, "Ga(CH3)2F": {"spin": "singlet", "reacting_bonds": ["Ga–F 1.78 Å, order 0.93"], "charges_e": ["Ga +0.59"], "dipole_D": 2.86, "symmetry_number": 2}}, "reaction_enthalpy_at_298_K_kJ_mol": {"ωB97M-V": 81.5, "PW6B95-D3(BJ)": 78.7, "PBE0-D3(BJ)": 80.7, "r²SCAN-D4": 81.7, "CCSD(T)": 86.7, "range": "8.0 kJ/mol, 10% of their mean size", "signs": "agree"}, "of_which_zero_point_kJ_mol": -1.6, "reaction_entropy_at_298_K_J_mol_K": 23.0, "ωB97M-V_reaction_free_energy_at_1_bar_kJ_mol": {"100 °C": 72.8, "200 °C": 70.3, "300 °C": 67.7, "400 °C": 65.1}, "paths": [{"whole_spin": "singlet", "tries": 64, "path": "The lowest found. A lower one may exist.", "stages": [{"no_barrier": "On the potential the free reactants can fall together into an intermediate with both the old and the new bonds with no barrier. ωB97X-D3(BJ) single points at 17 places on that approach, from +2 to -79 kJ/mol over those molecules in their lowest spins, show none over 4 kJ/mol, though one between two of them wouldn't show, and that functional and basis tend to bind more than ωB97M-V does."}, {"no_barrier": "On the potential the free products can fall together into an intermediate with both the old and the new bonds with no barrier. ωB97X-D3(BJ) single points at 21 places on that approach, from +2 to -151 kJ/mol over those molecules in their lowest spins, show none over 4 kJ/mol, though one between two of them wouldn't show, and that functional and basis tend to bind more than ωB97M-V does."}], "lowest_complexes_found": [{"what": "an intermediate with both the old and the new bonds", "enthalpy_over_the_free_reactants_at_298_K_kJ_mol": {"ωB97M-V": -46.6, "PW6B95-D3(BJ)": -46.7, "PBE0-D3(BJ)": -38.3, "r²SCAN-D4": -50.0, "range": "11.7 kJ/mol, 26% of their mean size", "signs": "agree"}, "entropy_at_298_K_J_mol_K": -164.7, "parting": ["Hf–F 2.06 Å, order 0.60", "Ga–C 2.03 Å, order 0.84"], "forming": ["Hf–C 2.69 Å, order 0.25", "Ga–F 2.05 Å, order 0.34"], "other_bonds_between_the_two": ["Hf–Ga 2.78 Å, order 0.12", "Hf–C 2.72 Å, order 0.24"], "charge_on_the_first_reactants_atoms_e": -0.23}, {"what": "the products' complex", "enthalpy_over_the_free_reactants_at_298_K_kJ_mol": {"ωB97M-V": -65.8, "PW6B95-D3(BJ)": -62.5, "PBE0-D3(BJ)": -55.0, "r²SCAN-D4": -66.2, "range": "11.2 kJ/mol, 18% of their mean size", "signs": "agree"}, "entropy_at_298_K_J_mol_K": -154.5, "parting": ["Hf–F 2.11 Å, order 0.50", "Ga–C 4.26 Å, order 0.00"], "forming": ["Hf–C 2.20 Å, order 1.07", "Ga–F 1.98 Å, order 0.41"], "other_bonds_between_the_two": ["F–Ga 1.98 Å, order 0.40"], "charge_on_the_first_reactants_atoms_e": -0.16}]}], "rates": {"no_saddle": "The methods enter only by the reaction's free energy, so their agreement says nothing of the rate's error.", "°C": [100, 200, 300, 400], "log10_rate_constant_cm3_per_molecule_and_s": {"ωB97M-V": [-19.8, -17.3, -15.7, -14.5], "PW6B95-D3(BJ)": [-19.4, -17.0, -15.4, -14.3], "PBE0-D3(BJ)": [-19.7, -17.2, -15.6, -14.5], "r²SCAN-D4": [-19.8, -17.3, -15.7, -14.6], "CCSD(T)": [-20.5, -17.9, -16.2, -14.9], "range": [1.1, 0.9, 0.8, 0.6]}, "ωB97M-V_log10_chance_per_collision": [-10.2, -7.8, -6.2, -5.1], "ωB97M-V_limited_at_300_°C_by": "the products' parting, so this is only a ceiling, and the need to line up can make the real rate far lower"}, "run_times": ["search over shapes, conformers and spins, with the learned potential OrbMol-v2, 4 runs (5 to 13 atoms): 15 to 21 s each on 4 vCPUs (AMD EPYC, Intel Xeon).", "ωB97X-D3(BJ) relaxations and vibrations, and single points in four functionals, in PySCF, 2 runs (5 to 8 atoms): 80 to 135 s each on 8 vCPUs (AMD EPYC).", "ωB97X-D3(BJ) relaxations and vibrations, and single points in four functionals, in PySCF, 2 runs (10 to 13 atoms): 203 to 341 s each on 4 vCPUs (AMD EPYC, Intel Xeon).", "search for a reaction's path, with the learned potential OrbMol-v2 (18 atoms): 391 s on 16 vCPUs (AMD EPYC).", "ωB97X-D3(BJ) single points along a path, in PySCF, 2 runs (18 atoms): 263 to 390 s each on 16 vCPUs (AMD EPYC).", "ωB97X-D3(BJ) relaxation of a complex, its vibrations, and single points in four functionals, in PySCF, 3 runs (18 atoms): 1,049 to 2,242 s each on 16 vCPUs (AMD EPYC).", "CCSD(T) in a triple-zeta basis, and MP2 in that and a quadruple-zeta one, in PySCF, 4 runs (5 to 13 atoms): 202 to 567 s each on 8 vCPUs (AMD EPYC, Intel Xeon)."]}